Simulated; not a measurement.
{"film": "amorphous In–Ga–Zn oxide (In:Ga:Zn = 1:2:1)", "defect": "one H in an oxygen vacancy", "series": "Single H atoms in oxygen vacancies in amorphous In–Ga–Zn oxide (In:Ga:Zn = 1:2:1), from site to site", "method": "Plane-wave PAW DFT in our DFT code, at the one k-point (¼, ¼, ¼) and at the film's own fixed lattice. r²SCAN found the structures, with the middle of a smooth cutoff at 330 eV in the searches and then at 540 eV. HSE06, DD-PBE0 and HISS are single points at those structures, at 510 eV. DD-PBE0 has 1/ε∞ = 0.287 of exact exchange, by the film's calculated ε∞, and HISS is a double range-separated hybrid. An even number of electrons was relaxed without spin, and then tested for a lower magnetic state in r²SCAN, but in the hybrids only at saddles with a narrow gap. \"HSE06, relaxed\" is no single point, but has each structure converged again in HSE06. At each charge DFT relaxed starting structures about the site, and for a full shell that stayed there a learned potential proposed more. The lowest form at the site was taken, which needn't be the lowest in the cell. Where hops were searched, it then settled, step by step, into any lower minimum that it reaches with its electrons kept, either over less than 0.2 eV or, if that minimum is no hop away, by a way no higher than its lowest hop. Values are for the settled form unless they say otherwise. Only forms with the H on metal were searched, and a hydroxyl beside trapped electrons may lie lower. Further electrons count as the defect's if a metal within 4.2 Å of the H has a good share of them, so their trap may be a new bond beside it. Some starts at −1 moved metals or an O by 1 to 3 Å to make room for one, and how fast such a form arises is unknown. The learned potential followed up only the first round of those starts, and only where that gave a new or lower form. A hop moves an O or H by over 1.5 Å to another site, or changes what an H is bonded to. It keeps any trapped electrons at every minimum and saddle on its way, and in r²SCAN has a barrier back of at least 0.15 eV. Its barrier is r²SCAN's highest saddle over the start, with no zero-point energy or correction for images. Where it has several, those within 0.1 eV of that one were tested too, and some lower ones, as where its prefactor is large. Its rate adds the waiting time over any of them that lengthens the wait by a quarter or more in some method. An untested one may still be the slowest. A rate is along that one way, and counts no time in any minimum but the start. A hop's end may fall further. A single hop may be undone, so these aren't the activation energies of diffusion. Climbing-image nudged elastic bands (NEBs) ran towards the likeliest neighbouring minima. A saddle was sought at each hump, and any that converged was relaxed down both sides, until saddles, or NEBs with no hump, joined the two ends, or a few rounds had run. The lowest hops found are given, with each sort of end in turn. Rates are from harmonic transition-state theory with quantum modes and no thermal expansion, times Skodje and Truhlar's tunnelling factor for a parabolic barrier. A prefactor is one saddle's rate divided by exp(−barrier/kT), so it includes the zero-point energy, which the barrier leaves out. Every method's rate has r²SCAN's prefactor, in which any other mode within 15 cm⁻¹ of zero counts as 15. The modes are the whole cell's, at the lower cutoff. Structures and charges are r²SCAN's. In, Ga and Zn count as bonded to O within 2.65, 2.35 and 2.5 Å, and to H within 2.45, 2.2 and 2.25. A bond to O is broken or made if it passes that by 0.15 Å on both sides. Coordinates are in Å from the O, the vacant site, the H or the middle of two H.", "film's_making": "The film is modelled by 8 cubic, periodic and stoichiometric cells of 171 atoms, with no surface and no hydrogen of their own. A learned potential cooled each from a melt, at 10 K/ps from 1,900 to 700 K, at no pressure. r²SCAN relaxed the cells to zero pressure, though a cube keeps a shear stress of about 1 GPa, and aged them: it put a vacancy (neutral, and +2) or a proton at each O, or a hydride beside each metal atom, relaxed, undid that and relaxed again, and kept any form that was over 0.04 eV lower with no O–O or metal–metal bond. A wider search can still find lower ones. A sputtered or ALD film isn't made so, and its structure may differ.", "known_errors": "At 34 sites r²SCAN's search was repeated with twice the effort and another seed. Of their 50 lowest barriers, 37 stayed within 0.05 eV. The rest moved by a median of 24%, and three several-fold, mostly as the defect began in another form. At the full cutoff and with opposite finite differences, 12 hops' r²SCAN prefactors moved by 0.08 of a decade (root mean square; 20%), but the harmonic approximation itself wasn't tested. Converged again in cells eight times as large, in r²SCAN at the lower cutoff, 61 barriers moved by 0.10 eV (root mean square; 12% of their mean), and most where the defect rearranges the film widely. Nine more had saddles whose filled level lay over r²SCAN's conduction edge or within 0.3 eV of it, and at least four of those ionised. Even with their electrons kept at the defect, the nine fell by 25% on average (17% in HSE06 at those structures), and two by over 75%. At the same structures, 31 r²SCAN barriers differed in VASP by 0.05 eV (root mean square; 6%). Against the RPA at the same structures, 36 barriers of defects with H were on average 12% lower in r²SCAN, and 7 to 8% in HSE06 and DD-PBE0, while HISS's scattered by 12%. For 24 of bare vacancies, the root mean square difference was 5% in HSE06 and DD-PBE0, 10% in r²SCAN and 14% in HISS.", "lab_check": "We found no measured barrier or rate that is known to be this defect's, so these values are unchecked. Models of films' anneals and transistors' drift that were built on like calculations have missed their tests against measurements.", "cell": {"atoms": "In18 Ga36 Zn18 O99", "side_Å": 12.93, "film's_density_g/cm³": 5.66}, "site": "cell 8, site 122 (InGa2), an O that was chosen at random, apart from its cell's others", "charges": [{"charge": "+1", "start": {"vacant_O_site_in_the_perfect_film": {"its_metals_(and_how_many_O_each_has)": "Ga at 1.83 Å (5 O), Ga at 1.89 Å (5 O), In at 2.24 Å (6 O)", "Bader_charge_e": -1.32, "electron's_potential_energy_over_the_mean_at_O_eV": 0.09}, "hydrogen_is": "H on metal", "hydrogen": [{"nearest_O_Å": 2.741, "its_metals": "Ga at 1.55 Å (3 O)", "Bader_charge_e": -0.38}]}, "search": "49 relaxations at neighbouring places, 22 NEBs and 20 saddles", "hops": [{"hop": "from H on metal to a hydroxyl", "saddles_on_the_way": 2, "H_moves_Å": [2.15], "film's_change": {"furthest_move": "O by 1.04 Å", "move_over_0.5_Å": "2 O, 1 Zn and 1 Ga", "bonds_broken": "1 Zn–O", "bonds_made": "2 Zn–O"}, "saddle": {"its_unstable_mode_moves_most": "H", "hydrogen": [{"nearest_O_Å": 1.376, "next_O_Å": 2.59, "between_those_O_Å": 2.83, "nearest_O's_metals": "Ga at 1.85 Å (4 O), Ga at 2.04 Å (5 O), In at 2.40 Å (6 O)", "its_metals": "Ga at 1.75 Å (3 O)", "Bader_charge_e": 0.09}], "atoms_within_3.5_Å_of_the_moving_H_xyz": "H 0.00 0.00 0.00; O 0.76 -0.22 -1.13; Ga -0.02 1.42 1.01; O 1.94 1.55 0.74; Ga -0.30 0.21 -2.58; Ga 2.38 1.01 -1.00; O -0.34 2.81 -0.20; Ga -2.24 -1.70 0.78; O -0.76 -2.72 1.20; O -2.33 -1.81 -1.08; O -1.69 1.36 -2.28; O 2.32 -2.36 0.18; Ga 0.74 -3.32 0.36", "imaginary_wavenumber_cm⁻¹": 1263}, "end": {"hydrogen_is": "a hydroxyl", "hydrogen": [{"nearest_O_Å": 0.976, "next_O_Å": 2.62, "between_those_O_Å": 3.11, "nearest_O's_metals": "Ga at 1.88 Å (4 O), Ga at 2.14 Å (5 O), In at 2.41 Å (6 O)", "Bader_charge_e": 0.56}], "trapped_electrons": {"of_the_highest_filled_level": "Ga with 3 O has 24% (and gains 0.82 e), Ga with 4 O has 14% (and gains 0.46 e)", "closest_of_those_metals": "Ga–Ga at 2.97 Å, against 3.43 in the perfect film"}}, "end_over_the_start_eV": {"r²SCAN": 0.75, "HSE06": 0.73, "DD-PBE0": 0.79, "HISS": 1.0, "HSE06, relaxed": 0.72}, "barrier_eV": {"r²SCAN": 1.46, "HSE06": 1.6, "DD-PBE0": 1.66, "HISS": 1.9, "HSE06, relaxed": 1.6}, "barrier's_range_across_methods": {"eV": 0.45, "percent_of_their_mean": 27}, "zero-point_change_eV": -0.09, "rates": {"100 °C": {"prefactor_THz": 270.0, "log10_of_the_rate_per_second": {"r²SCAN": -5.2, "HSE06": -7.2, "DD-PBE0": -8.0, "HISS": -11.3, "HSE06, relaxed": -7.2}, "range_in_decades": 6.0, "H's_rate_over_D's": 3.8}, "250 °C": {"prefactor_THz": 75.0, "log10_of_the_rate_per_second": {"r²SCAN": -0.1, "HSE06": -1.5, "DD-PBE0": -2.1, "HISS": -4.4, "HSE06, relaxed": -1.5}, "range_in_decades": 4.3, "H's_rate_over_D's": 2.2}, "400 °C": {"prefactor_THz": 46.0, "log10_of_the_rate_per_second": {"r²SCAN": 2.8, "HSE06": 1.7, "DD-PBE0": 1.2, "HISS": -0.6, "HSE06, relaxed": 1.7}, "range_in_decades": 3.3, "H's_rate_over_D's": 1.8}}}, {"hop": "from H on metal to a hydroxyl", "saddles_on_the_way": 1, "H_moves_Å": [2.49], "film's_change": {"furthest_move": "Ga by 0.81 Å", "move_over_0.5_Å": "1 Ga, 1 Zn and 1 O", "bonds_broken": "1 Zn–O", "bonds_made": "1 In–O and 1 Zn–O"}, "saddle": {"its_unstable_mode_moves_most": "H", "hydrogen": [{"nearest_O_Å": 1.225, "next_O_Å": 2.85, "between_those_O_Å": 3.82, "nearest_O's_metals": "Ga at 1.85 Å (4 O), Ga at 2.18 Å (5 O), In at 2.19 Å (5 O)", "Bader_charge_e": 0.23}], "atoms_within_3.5_Å_of_the_moving_H_xyz": "H 0.00 0.00 0.00; O -1.02 -0.58 -0.34; Ga 1.59 0.94 0.38; Ga -0.39 -2.26 0.11; In -2.77 0.60 0.27; O 1.37 2.35 -0.86; O -1.71 2.21 -0.65; O -1.97 0.27 2.10; Ga -0.17 2.39 -1.82; O 0.05 0.89 -2.94; O 2.55 -0.77 -1.84; O -0.81 -2.70 -1.62; Ga -2.15 -1.33 -2.05; O 1.55 2.14 1.98; O 1.05 -3.20 0.66; In -0.85 1.91 2.75; O -1.16 -2.74 1.82", "imaginary_wavenumber_cm⁻¹": 1140}, "end": {"hydrogen_is": "a hydroxyl", "hydrogen": [{"nearest_O_Å": 0.969, "next_O_Å": 2.01, "between_those_O_Å": 2.71, "nearest_O's_metals": "Ga at 1.97 Å (5 O), Ga at 2.01 Å (4 O), In at 2.23 Å (6 O)", "Bader_charge_e": 0.58}], "trapped_electrons": {"of_the_highest_filled_level": "Ga with 3 O has 25% (and gains 0.78 e), Ga with 4 O has 17% (and gains 0.46 e)", "closest_of_those_metals": "Ga–Ga at 2.70 Å, against 3.43 in the perfect film"}}, "end_over_the_start_eV": {"r²SCAN": 0.98, "HSE06": 1.01, "DD-PBE0": 1.09, "HISS": 1.33, "HSE06, relaxed": 1.01}, "barrier_eV": {"r²SCAN": 1.47, "HSE06": 1.58, "DD-PBE0": 1.66, "HISS": 1.9, "HSE06, relaxed": 1.58}, "barrier's_range_across_methods": {"eV": 0.43, "percent_of_their_mean": 26}, "zero-point_change_eV": -0.11, "rates": {"100 °C": {"prefactor_THz": 350.0, "log10_of_the_rate_per_second": {"r²SCAN": -5.3, "HSE06": -6.8, "DD-PBE0": -7.9, "HISS": -11.1, "HSE06, relaxed": -6.8}, "range_in_decades": 5.9, "H's_rate_over_D's": 3.3}, "250 °C": {"prefactor_THz": 110.0, "log10_of_the_rate_per_second": {"r²SCAN": -0.1, "HSE06": -1.2, "DD-PBE0": -1.9, "HISS": -4.3, "HSE06, relaxed": -1.2}, "range_in_decades": 4.2, "H's_rate_over_D's": 2.2}, "400 °C": {"prefactor_THz": 70.0, "log10_of_the_rate_per_second": {"r²SCAN": 2.9, "HSE06": 2.0, "DD-PBE0": 1.4, "HISS": -0.4, "HSE06, relaxed": 2.0}, "range_in_decades": 3.3, "H's_rate_over_D's": 1.8}}}, {"hop": "H moves among the metals", "saddles_on_the_way": 1, "H_moves_Å": [3.4], "film's_change": {"furthest_move": "O by 1.37 Å", "move_over_0.5_Å": "1 O and 1 Ga", "bonds_broken": "1 In–O and 1 Ga–O", "bonds_made": "1 In–O"}, "saddle": {"its_unstable_mode_moves_most": "H", "hydrogen": [{"nearest_O_Å": 2.377, "its_metals": "Ga at 1.83 Å (4 O), Ga at 1.85 Å (4 O)", "Bader_charge_e": -0.47}], "atoms_within_3.5_Å_of_the_moving_H_xyz": "H 0.00 0.00 0.00; Ga -0.24 -1.02 -1.51; Ga -1.61 -0.31 0.85; O -1.24 -2.02 -0.09; O -1.96 1.51 0.46; O -1.18 0.47 -2.19; O 1.22 -2.08 -1.06; O 0.46 1.98 1.94; O -1.63 -0.08 2.68; Ga 0.21 -3.16 0.30; In -2.60 1.76 -1.45", "imaginary_wavenumber_cm⁻¹": 118}, "end": {"hydrogen_is": "H on metal", "hydrogen": [{"nearest_O_Å": 2.511, "its_metals": "Ga at 1.54 Å (3 O)", "Bader_charge_e": -0.37}]}, "end_over_the_start_eV": {"r²SCAN": 1.32, "HSE06": 1.36, "DD-PBE0": 1.33, "HISS": 1.28, "HSE06, relaxed": 1.36}, "barrier_eV": {"r²SCAN": 2.64, "HSE06": 2.67, "DD-PBE0": 2.69, "HISS": 2.8, "HSE06, relaxed": 2.67}, "barrier's_range_across_methods": {"eV": 0.16, "percent_of_their_mean": 6}, "zero-point_change_eV": -0.01, "rates": {"100 °C": {"prefactor_THz": 35.0, "log10_of_the_rate_per_second": {"r²SCAN": -22.1, "HSE06": -22.5, "DD-PBE0": -22.8, "HISS": -24.2, "HSE06, relaxed": -22.5}, "range_in_decades": 2.1, "H's_rate_over_D's": 1.2}, "250 °C": {"prefactor_THz": 33.0, "log10_of_the_rate_per_second": {"r²SCAN": -11.9, "HSE06": -12.2, "DD-PBE0": -12.4, "HISS": -13.4, "HSE06, relaxed": -12.2}, "range_in_decades": 1.5, "H's_rate_over_D's": 1.2}, "400 °C": {"prefactor_THz": 31.0, "log10_of_the_rate_per_second": {"r²SCAN": -6.2, "HSE06": -6.5, "DD-PBE0": -6.6, "HISS": -7.4, "HSE06, relaxed": -6.5}, "range_in_decades": 1.2, "H's_rate_over_D's": 1.1}}}]}], "note_on_the_runs": "A run of rough relaxations has up to four, with the time of all and the steps of the longest.", "run_times": ["rough r²SCAN relaxations of a search, in our DFT code, 14 runs (171 atoms): 368 to 610 s each on 8 vCPUs (AMD EPYC, Intel Xeon).", "rough r²SCAN bands, with their saddles and descents, in our DFT code, 22 runs (171 atoms): 155 to 1,430 s each on 8 vCPUs (AMD EPYC, Intel Xeon).", "r²SCAN saddle search and single point, in our DFT code, 3 runs (171 atoms): 307 to 382 s each on 8 vCPUs (AMD EPYC).", "single points in HSE06, DD-PBE0, HISS, with the search for lower states, in our DFT code, 6 runs (171 atoms): 42 to 113 s each on one H200.", "HSE06 saddle search and single point, in our DFT code, 3 runs (171 atoms): 31 to 32 s each on one H200.", "r²SCAN relaxation and single point, in our DFT code, 3 runs (171 atoms): 242 to 276 s each on 8 vCPUs (AMD EPYC).", "HSE06 relaxation and single point, in our DFT code, 3 runs (171 atoms): 22 to 30 s each on one H200.", "the whole cell's rough r²SCAN force constants, by finite differences, in our DFT code, 4 runs (171 atoms): 192 to 219 s each on one H200."]}